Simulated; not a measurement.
{"material": "C2/m Zn₂V₂O₇(111) on I4₁/amd HfSiO₄(110)", "family": "junctions of semiconductors and insulators", "design": {"substrate": "HfSiO4", "film": "Zn2V2O7", "fit": 1}, "method": "One abrupt interface between two stoichiometric slabs in vacuum, at 0 K, with the film strained to the substrate. Indices are on the axes of each space group's standard setting. Each crystal was relaxed beforehand in r²SCAN+rVV10 in VASP. The learned potential PET-MAD ranked its faces and endings, and with D3 chose the arrangement, and but for magnetic metals and some other magnets set the film's thinning and inner displacements and each slab's far face, which DFT holds as they are. r²SCAN+rVV10 in our DFT code (PAW, 480 eV, dipole correction) relaxed up to 6 Å on each side of the interface, and the same atoms of each slab alone, for up to three pairs of endings. The values are those of the pair with the highest work of separation less the cost of its two cuts, which is the potential's less what the bare slabs gain in DFT. Band edges are those of the unstrained bulk crystals in HSE06, plus any spin–orbit shift from r²SCAN in VASP, lined up by the atoms' potentials in each slab's middle, and followed to the interface along any field there.", "check_against_measurements": {"summary": "The valence offsets were compared with published measurements on 103 pairs, whatever face was measured, and the conduction offsets on 40, many of them derived from measured gaps. They were 0.91 and 0.93 eV off (root mean square). Half of the valence offsets were within 0.38 eV, but 19 missed by over 1 eV, and the worst by 3.9 eV. Sorted afterwards, those with a face that is said to be made neutral by a partly filled plane, or with a warning of a field, did no better than predicting no change, and those with a gap of over 6 eV were about 1.2 eV off. The work and the dipole are unchecked. About a fifth of the library was added after this comparison: most of its magnets, ordered alloys and semimetals, every crystal of over 24 atoms, and those with Pr, Nd or a noble gas.", "properties": {"valence offset": {"bar": "missed, with a mean error in a change of 0.92 eV, against a bar of 0.35 and 1.76 for predicting no change", "least_change_taken_as_resolved": "0.95 eV"}, "conduction offset": {"bar": "missed, with a mean error in a change of 0.70 eV, against a bar of 0.35 and 1.42 for predicting no change", "least_change_taken_as_resolved": "0.95 eV"}}}, "warnings": ["Nothing tests how far the two crystals would react in time, or whether this interface could be grown. Other faces, endings or oxygen contents can give very different values."], "caution": "Some of these results are doubtful; see the notes after them.", "substrate": {"formula": "HfSiO4", "space_group": "I4_1/amd", "lattice_lengths_A": [6.557, 6.557, 5.963], "face": "(110)", "cells_in_the_ending": 1, "outer_planes_before_relaxing": "O₂, HfSi at 0.9 Å, O₂ at 1.7 Å, O₂ at 2.3 Å", "on_the_relaxed_bare_face": "each element's outermost atom lies at a depth of 0.0 Å for O, 0.8 Å for Si and 1.0 Å for Hf", "hse06_gap_eV": 7.29, "r2scan_rvv10_gap_without_spin_orbit_coupling_eV": 6.06, "spin_orbit_coupling_included": true, "bare_ionisation_energy_eV": 9.46, "bare_electron_affinity_eV": 2.17}, "film": {"formula": "Zn2V2O7", "space_group": "C2/m", "lattice_lengths_A": [6.448, 8.465, 4.968], "face": "(111)", "cells_in_the_ending": 1, "outer_planes_before_relaxing": "O, ZnVO at 0.5 Å, O at 0.8 Å, O at 1.1 Å", "on_the_relaxed_bare_face": "each element's outermost atom lies at a depth of 0.0 Å for O, 0.8 Å for Zn and 1.1 Å for V", "note": "The lattice lengths are the unstrained crystal's, and the bare levels the strained film's.", "hse06_gap_eV": 3.45, "r2scan_rvv10_gap_without_spin_orbit_coupling_eV": 2.27, "spin_orbit_coupling_included": true, "bare_ionisation_energy_eV": 8.22, "bare_electron_affinity_eV": 4.77}, "fit": "2 cells of Zn₂V₂O₇(111) on 3 of HfSiO₄(110), with [1-10] along [1-1-1], in 82.9 Å² and 276 atoms; the film is strained by +3.6% and −3.1% in the plane and −0.5% along its normal", "values": {"valence_offset_eV": 0.24, "conduction_offset_eV": -3.6, "work_of_separation_J_per_m2": 1.19, "shortest_distance_across_A": 1.95, "interface_dipole_eV": -1.01, "alignment": "straddling (type I), with the lower conduction edge in Zn₂V₂O₇ and the higher valence edge in Zn₂V₂O₇"}, "standard_errors": {}, "definitions": {"valence_offset_eV": "The film's valence edge less the substrate's.", "conduction_offset_eV": "The film's conduction edge less the substrate's.", "work_of_separation_J_per_m2": "The energy to part the interface into two relaxed slabs, with the film still strained.", "shortest_distance_across_A": "The shortest distance between an atom of the substrate and one of the film.", "interface_dipole_eV": "How far joining raises the film's levels against the substrate's, from where a common vacuum level puts them."}, "search": ["the learned potential PET-MAD, with D3's dispersion, relaxed 32 placings of 2 pairs of endings, and has a work of separation of 1.18 J/m² for this one", "HfSiO₄ ends, before relaxing and in one cell of its face, in O₂, HfSi at 0.9 Å, O₂ at 1.7 Å, O₂ at 2.3 Å", "Zn₂V₂O₇ ends, before relaxing and in one cell of its face, in O, ZnVO at 0.5 Å, O at 0.8 Å, O at 1.1 Å"], "other_endings": ["in the same DFT with Zn₂V₂O₇ ending in O, ZnVO at 1.5 Å, O at 1.7 Å, O at 2.1 Å, which ranks 0.05 J/m² behind: valence offset +0.23 eV, conduction offset −3.60 eV, dipole −1.09 eV and work of separation 1.20 J/m², with a bare ionisation energy of 8.14 eV for Zn₂V₂O₇ and Zn–O nearest across (its joined cell's furthest atom, of O, moved 2.56 Å; less sure, for a rearranged joined cell and a rearranged bare slab)"], "bonding": "shortest distance across 1.95 Å (Zn–O, the film's atom first); contacts within 1.17 times their covalent radii and 0.7 Å of both atoms' shortest: Zn–O 2.4 per nm² at 1.95–1.97 Å, V–O 4.8 per nm² at 2.00–2.38 Å, O–Hf 7.2 per nm² at 2.14–2.67 Å", "structure": {"cell_A": [[5.512, 0.0, 0.0], [-1.35, 15.046, 0.0], [0.0, 0.0, 50.4]], "symbols": "O O Hf Si O O O O Hf Si O O O O Hf Si O O O O Hf Si O O O O Hf Si O O O O Hf Si O O O O Hf Si O O O O Hf Si O O O O Hf Si O O O O Hf Si O O O O Hf Si O O O O Hf Si O O O O Hf Si O O O O Hf Si O O O O Hf Si O O O O Hf Si O O O O Hf Si O O O O Hf Si O O O O Hf Si O O O O Hf Si O O O O Hf Si O O O O Hf Si O O O O Hf Si O O O O Hf Si O O O O Zn V O O O V Zn O O O O Zn V O O O V Zn O O O O Zn V O O O V Zn O O O O Zn V O O O V Zn O O O O Zn V O O O V Zn O O O O Zn V O O O V Zn O O O O Zn V O O O V Zn O O O O Zn V O O O V Zn O O O O Zn V O O O V Zn O O O O Zn V O O O V Zn O O O O Zn V O O O V Zn O O O O Zn V O O O V Zn O O", "substrate_atoms": 144, "positions_from_the_learned_potential_A": [[4.17, 1.08, 6.73], [4.59, 3.93, 6.71], [1.4, 15.04, 7.77], [4.37, 2.51, 7.51], [3.02, 2.21, 8.46], [0.19, 2.81, 8.48], [1.32, 0.43, 9.15], [1.9, 4.59, 9.16], [1.61, 2.51, 9.98], [5.51, 0.0, 10.01], [5.38, 1.36, 10.86], [3.36, 3.65, 10.86], [0.61, 3.65, 11.46], [2.62, 1.36, 11.45], [4.37, 2.51, 12.32], [2.76, -0.0, 12.32], [4.68, 4.57, 13.18], [4.06, 0.44, 13.18], [2.92, 2.95, 13.78], [0.31, 2.07, 13.78], [5.51, -0.0, 14.64], [1.61, 2.51, 14.64], [1.47, 3.88, 15.49], [1.75, 1.14, 15.49], [4.51, 1.14, 16.1], [4.23, 3.88, 16.1], [2.76, -0.0, 16.95], [4.37, 2.51, 16.95], [3.06, 2.07, 17.81], [0.16, 2.95, 17.81], [1.3, 0.44, 18.41], [1.92, 4.57, 18.41], [1.61, 2.51, 19.27], [5.51, -0.0, 19.27], [5.37, 1.37, 20.11], [3.37, 3.65, 20.13], [0.61, 3.65, 20.75], [2.59, 1.37, 20.75], [4.38, 2.49, 21.59], [2.74, 0.0, 21.61], [4.72, 4.58, 22.51], [4.07, 0.45, 22.42], [2.98, 2.91, 23.06], [0.28, 2.04, 23.07], [4.12, 15.04, 23.97], [1.62, 2.49, 23.87], [1.46, 3.95, 24.53], [1.74, 1.1, 24.68], [1.88, 6.09, 6.73], [2.3, 8.94, 6.71], [0.47, 5.01, 7.77], [2.08, 7.52, 7.51], [0.73, 7.23, 8.46], [3.42, 7.83, 8.48], [4.54, 5.44, 9.15], [-0.39, 9.61, 9.16], [4.84, 7.52, 9.98], [3.22, 5.02, 10.01], [3.09, 6.38, 10.86], [1.07, 8.67, 10.86], [3.83, 8.67, 11.46], [0.33, 6.38, 11.45], [2.08, 7.52, 12.32], [0.47, 5.02, 12.32], [2.39, 9.59, 13.18], [1.77, 5.46, 13.18], [0.63, 7.96, 13.78], [3.53, 7.08, 13.78], [3.22, 5.02, 14.64], [4.84, 7.52, 14.64], [4.7, 8.89, 15.49], [-0.54, 6.15, 15.49], [2.22, 6.15, 16.1], [1.94, 8.89, 16.1], [0.47, 5.02, 16.95], [2.08, 7.52, 16.95], [0.78, 7.08, 17.81], [3.38, 7.96, 17.81], [4.53, 5.46, 18.41], [-0.37, 9.59, 18.41], [4.84, 7.52, 19.27], [3.22, 5.02, 19.27], [3.08, 6.39, 20.11], [1.08, 8.67, 20.14], [3.83, 8.67, 20.73], [0.32, 6.39, 20.76], [2.1, 7.52, 21.61], [0.48, 5.02, 21.61], [2.4, 9.56, 22.49], [1.84, 5.47, 22.39], [0.71, 7.89, 23.17], [3.6, 7.09, 23.05], [3.2, 5.03, 23.9], [-0.65, 7.48, 24.0], [-0.68, 8.86, 24.85], [4.82, 6.13, 24.91], [-0.41, 11.11, 6.73], [0.01, 13.96, 6.71], [3.69, 10.03, 7.77], [-0.21, 12.54, 7.51], [3.96, 12.24, 8.46], [1.13, 12.84, 8.48], [2.25, 10.46, 9.15], [2.84, 14.62, 9.16], [2.55, 12.54, 9.98], [0.94, 10.03, 10.01], [0.81, 11.39, 10.86], [-1.21, 13.68, 10.86], [1.54, 13.68, 11.46], [3.56, 11.39, 11.45], [-0.21, 12.54, 12.32], [3.69, 10.03, 12.32], [0.1, 14.6, 13.18], [-0.51, 10.47, 13.18], [3.85, 12.98, 13.78], [1.25, 12.1, 13.78], [0.94, 10.03, 14.64], [2.55, 12.54, 14.64], [2.41, 13.91, 15.49], [2.69, 11.17, 15.49], [-0.07, 11.17, 16.1], [-0.35, 13.91, 16.1], [3.69, 10.03, 16.95], [-0.21, 12.54, 16.95], [4.0, 12.1, 17.81], [1.1, 12.98, 17.81], [2.24, 10.47, 18.41], [2.86, 14.6, 18.41], [2.55, 12.54, 19.27], [0.94, 10.03, 19.27], [0.79, 11.4, 20.11], [-1.22, 13.68, 20.12], [1.53, 13.69, 20.73], [3.55, 11.39, 20.77], [-0.22, 12.54, 21.58], [3.7, 10.02, 21.63], [0.08, 14.6, 22.47], [-0.51, 10.43, 22.49], [3.9, 12.97, 23.08], [1.23, 12.06, 22.96], [0.93, 10.02, 23.95], [2.51, 12.57, 23.82], [2.3, 13.99, 24.55], [2.59, 11.24, 24.73], [4.42, 9.29, 43.69], [0.8, 5.01, 43.11], [4.35, 11.09, 42.86], [4.13, 8.02, 42.61], [3.1, 8.69, 41.49], [3.25, 6.51, 43.09], [3.15, 3.8, 42.39], [2.25, 5.26, 42.29], [1.31, 9.37, 41.55], [0.09, 7.7, 41.78], [-0.07, 10.66, 41.21], [1.96, 5.65, 40.63], [1.28, 8.72, 39.67], [0.24, 6.93, 39.88], [0.14, 3.65, 39.62], [4.82, 5.13, 39.65], [3.72, 10.1, 39.15], [3.86, 7.37, 39.0], [2.76, 8.65, 38.82], [2.91, 5.48, 38.77], [1.4, 3.63, 38.48], [1.42, 6.83, 38.14], [2.41, 9.05, 37.19], [3.11, 4.72, 36.85], [0.97, 10.48, 36.63], [0.96, 7.28, 36.52], [-0.11, 8.6, 36.43], [-0.12, 5.99, 36.08], [-0.8, 10.89, 35.73], [4.32, 4.69, 35.64], [3.63, 9.02, 35.53], [2.17, 7.25, 35.31], [2.19, 10.45, 34.97], [3.86, 5.15, 34.02], [3.88, 8.35, 33.68], [2.42, 6.59, 33.47], [1.73, 10.91, 33.35], [1.34, 4.71, 33.26], [0.66, 9.61, 32.91], [0.64, 7.0, 32.57], [-0.43, 8.31, 32.48], [-0.43, 5.12, 32.36], [2.94, 10.88, 32.15], [3.64, 6.56, 31.8], [4.63, 8.78, 30.85], [-0.17, 4.3, 30.54], [3.08, 10.04, 30.39], [3.44, 6.89, 30.12], [2.35, 8.21, 29.87], [2.38, 5.49, 29.79], [1.28, 10.38, 29.43], [1.06, 4.45, 29.4], [0.47, 8.48, 29.11], [-0.55, 6.76, 29.45], [4.59, 9.45, 27.61], [0.57, 4.85, 27.77], [0.73, 7.56, 27.31], [4.92, 6.12, 26.88], [3.99, 10.2, 26.29], [3.65, 3.92, 26.07], [2.42, 9.08, 25.78], [3.33, 6.94, 27.53], [2.17, 7.47, 26.45], [1.77, 4.17, 26.44], [-0.05, 11.05, 25.54], [2.11, 6.24, 25.28], [5.1, 1.76, 43.69], [0.13, 12.53, 43.11], [5.02, 3.57, 42.86], [4.8, 0.5, 42.61], [3.77, 1.17, 41.49], [2.58, 14.04, 43.09], [2.48, 11.32, 42.39], [1.57, 12.78, 42.29], [1.99, 1.85, 41.55], [0.77, 0.18, 41.78], [0.6, 3.14, 41.21], [1.28, 13.18, 40.63], [1.96, 1.2, 39.67], [-0.44, 14.45, 39.88], [-0.53, 11.17, 39.62], [4.14, 12.65, 39.65], [4.39, 2.57, 39.15], [3.19, 14.89, 39.0], [3.43, 1.12, 38.82], [2.24, 13.0, 38.77], [0.72, 11.15, 38.48], [0.75, 14.35, 38.14], [3.09, 1.52, 37.19], [2.44, 12.25, 36.85], [1.65, 2.96, 36.63], [0.29, 14.81, 36.52], [0.57, 1.08, 36.43], [-0.79, 13.51, 36.08], [-0.13, 3.37, 35.73], [3.64, 12.21, 35.64], [4.31, 1.49, 35.53], [1.49, 14.78, 35.31], [2.87, 2.93, 34.97], [3.18, 12.67, 34.02], [4.56, 0.83, 33.68], [1.74, 14.11, 33.47], [2.41, 3.39, 33.35], [0.67, 12.23, 33.26], [1.33, 2.09, 32.91], [-0.03, 14.52, 32.57], [0.25, 0.79, 32.48], [-1.11, 12.64, 32.36], [3.61, 3.36, 32.15], [2.97, 14.08, 31.8], [5.3, 1.25, 30.85], [-0.9, 11.8, 30.51], [3.79, 2.62, 30.27], [2.6, 14.51, 30.17], [2.8, 0.68, 30.13], [1.65, 13.05, 29.88], [1.86, 2.97, 29.34], [0.45, 11.87, 29.49], [0.95, 1.15, 29.13], [3.88, 14.52, 28.98], [4.5, 2.31, 28.43], [-0.05, 12.3, 27.94], [1.97, 0.82, 27.44], [3.93, 13.42, 27.26], [4.49, 2.46, 26.73], [3.15, 11.44, 27.16], [4.14, 1.02, 25.74], [1.99, 13.77, 27.0], [1.11, 14.99, 26.15], [1.36, 11.92, 26.53], [0.54, 2.63, 26.41], [-0.47, 14.11, 25.71]], "relaxed_positions_A": [[4.17, 1.08, 6.73], [4.59, 3.93, 6.71], [1.4, 15.04, 7.77], [4.37, 2.51, 7.51], [3.02, 2.21, 8.46], [0.19, 2.81, 8.48], [1.32, 0.43, 9.15], [1.9, 4.59, 9.16], [1.61, 2.51, 9.98], [5.51, 0.0, 10.01], [5.38, 1.36, 10.86], [3.36, 3.65, 10.86], [0.61, 3.65, 11.46], [2.62, 1.36, 11.45], [4.37, 2.51, 12.32], [2.76, 0.0, 12.32], [4.68, 4.57, 13.18], [4.06, 0.44, 13.18], [2.92, 2.95, 13.78], [0.31, 2.07, 13.78], [5.51, 0.0, 14.64], [1.61, 2.51, 14.64], [1.47, 3.88, 15.49], [1.75, 1.14, 15.49], [4.51, 1.14, 16.1], [4.23, 3.88, 16.1], [2.76, 0.0, 16.95], [4.37, 2.51, 16.95], [3.06, 2.07, 17.81], [0.16, 2.95, 17.81], [1.3, 0.44, 18.41], [1.92, 4.57, 18.41], [1.61, 2.51, 19.27], [5.51, 0.0, 19.27], [5.37, 1.37, 20.12], [3.37, 3.65, 20.14], [0.62, 3.65, 20.75], [2.59, 1.37, 20.75], [4.38, 2.49, 21.59], [2.74, 0.0, 21.61], [4.72, 4.58, 22.5], [4.07, 0.44, 22.42], [2.98, 2.9, 23.07], [0.27, 2.04, 23.08], [4.11, 15.04, 23.97], [1.62, 2.49, 23.87], [1.46, 3.96, 24.53], [1.74, 1.09, 24.69], [1.88, 6.09, 6.73], [2.3, 8.94, 6.71], [0.47, 5.01, 7.77], [2.08, 7.52, 7.51], [0.73, 7.23, 8.46], [3.42, 7.83, 8.48], [4.54, 5.44, 9.15], [-0.39, 9.61, 9.16], [4.84, 7.52, 9.98], [3.22, 5.02, 10.01], [3.09, 6.38, 10.86], [1.07, 8.67, 10.86], [3.83, 8.67, 11.46], [0.33, 6.38, 11.45], [2.08, 7.52, 12.32], [0.47, 5.02, 12.32], [2.39, 9.59, 13.18], [1.77, 5.46, 13.18], [0.63, 7.96, 13.78], [3.53, 7.08, 13.78], [3.22, 5.02, 14.64], [4.84, 7.52, 14.64], [4.7, 8.89, 15.49], [-0.54, 6.15, 15.49], [2.22, 6.15, 16.1], [1.94, 8.89, 16.1], [0.47, 5.02, 16.95], [2.08, 7.52, 16.95], [0.78, 7.08, 17.81], [3.38, 7.96, 17.81], [4.53, 5.46, 18.41], [-0.37, 9.59, 18.41], [4.84, 7.52, 19.27], [3.22, 5.02, 19.27], [3.08, 6.39, 20.12], [1.08, 8.67, 20.14], [3.83, 8.67, 20.73], [0.32, 6.39, 20.76], [2.1, 7.52, 21.61], [0.48, 5.02, 21.61], [2.4, 9.56, 22.49], [1.84, 5.47, 22.39], [0.71, 7.9, 23.18], [3.6, 7.09, 23.05], [3.21, 5.02, 23.89], [-0.65, 7.48, 24.0], [-0.68, 8.87, 24.85], [4.82, 6.13, 24.92], [-0.41, 11.11, 6.73], [0.01, 13.96, 6.71], [3.69, 10.03, 7.77], [-0.21, 12.54, 7.51], [3.96, 12.24, 8.46], [1.13, 12.84, 8.48], [2.25, 10.46, 9.15], [2.84, 14.62, 9.16], [2.55, 12.54, 9.98], [0.94, 10.03, 10.01], [0.81, 11.39, 10.86], [-1.21, 13.68, 10.86], [1.54, 13.68, 11.46], [3.56, 11.39, 11.45], [-0.21, 12.54, 12.32], [3.69, 10.03, 12.32], [0.1, 14.6, 13.18], [-0.51, 10.47, 13.18], [3.85, 12.98, 13.78], [1.25, 12.1, 13.78], [0.94, 10.03, 14.64], [2.55, 12.54, 14.64], [2.41, 13.91, 15.49], [2.69, 11.17, 15.49], [-0.07, 11.17, 16.1], [-0.35, 13.91, 16.1], [3.69, 10.03, 16.95], [-0.21, 12.54, 16.95], [4.0, 12.1, 17.81], [1.1, 12.98, 17.81], [2.24, 10.47, 18.41], [2.86, 14.6, 18.41], [2.55, 12.54, 19.27], [0.94, 10.03, 19.27], [0.79, 11.4, 20.12], [-1.22, 13.68, 20.12], [1.53, 13.69, 20.73], [3.54, 11.39, 20.77], [-0.22, 12.55, 21.58], [3.69, 10.02, 21.62], [0.07, 14.6, 22.46], [-0.51, 10.43, 22.48], [3.91, 12.96, 23.09], [1.24, 12.06, 22.96], [0.91, 10.03, 23.93], [2.51, 12.56, 23.83], [2.3, 13.98, 24.55], [2.57, 11.22, 24.74], [4.41, 9.31, 43.68], [0.79, 5.03, 43.11], [4.33, 11.11, 42.85], [4.11, 8.04, 42.6], [3.08, 8.71, 41.49], [3.24, 6.54, 43.09], [3.14, 3.82, 42.38], [2.23, 5.28, 42.29], [1.3, 9.39, 41.55], [0.08, 7.73, 41.77], [-0.09, 10.68, 41.2], [1.94, 5.67, 40.62], [1.27, 8.74, 39.66], [0.22, 6.95, 39.87], [0.13, 3.67, 39.61], [4.8, 5.15, 39.65], [3.7, 10.12, 39.15], [3.85, 7.39, 38.99], [2.74, 8.67, 38.81], [2.9, 5.5, 38.76], [1.38, 3.65, 38.48], [1.41, 6.85, 38.13], [2.39, 9.07, 37.18], [3.1, 4.74, 36.84], [0.96, 10.5, 36.63], [0.95, 7.31, 36.51], [-0.12, 8.62, 36.42], [-0.13, 6.01, 36.08], [-0.82, 10.92, 35.73], [4.3, 4.71, 35.64], [3.62, 9.04, 35.52], [2.15, 7.27, 35.31], [2.18, 10.47, 34.97], [3.84, 5.17, 34.02], [3.87, 8.37, 33.67], [2.4, 6.61, 33.46], [1.72, 10.93, 33.34], [1.33, 4.73, 33.25], [0.64, 9.63, 32.91], [0.63, 7.02, 32.56], [-0.44, 8.34, 32.47], [-0.45, 5.14, 32.35], [2.92, 10.9, 32.14], [3.63, 6.58, 31.8], [4.61, 8.8, 30.85], [-0.17, 4.32, 30.56], [3.02, 9.98, 30.42], [3.44, 6.87, 30.1], [2.33, 8.17, 29.83], [2.41, 5.43, 29.83], [1.27, 10.36, 29.46], [1.07, 4.43, 29.42], [0.44, 8.5, 29.07], [-0.53, 6.77, 29.47], [4.62, 9.45, 27.64], [0.59, 4.85, 27.8], [0.71, 7.53, 27.28], [4.9, 6.07, 26.88], [4.01, 10.19, 26.32], [3.66, 3.93, 26.07], [2.47, 9.06, 25.87], [3.3, 6.84, 27.59], [2.18, 7.44, 26.49], [1.77, 4.2, 26.43], [-0.05, 11.05, 25.54], [2.12, 6.25, 25.28], [5.08, 1.79, 43.68], [0.11, 12.55, 43.11], [5.0, 3.59, 42.85], [4.78, 0.52, 42.6], [3.76, 1.19, 41.49], [2.56, 14.06, 43.09], [2.46, 11.34, 42.38], [1.56, 12.81, 42.29], [1.97, 1.87, 41.55], [0.75, 0.2, 41.77], [0.58, 3.16, 41.2], [1.27, 13.2, 40.62], [1.94, 1.22, 39.66], [-0.45, 14.47, 39.87], [-0.55, 11.19, 39.61], [4.13, 12.67, 39.65], [4.38, 2.6, 39.15], [3.17, 14.92, 38.99], [3.42, 1.14, 38.81], [2.22, 13.02, 38.76], [0.7, 11.17, 38.48], [0.73, 14.37, 38.13], [3.07, 1.55, 37.18], [2.42, 12.27, 36.84], [1.63, 2.98, 36.63], [0.27, 14.83, 36.51], [0.55, 1.1, 36.42], [-0.81, 13.53, 36.08], [-0.14, 3.39, 35.73], [3.62, 12.23, 35.64], [4.29, 1.51, 35.52], [1.48, 14.8, 35.31], [2.85, 2.95, 34.97], [3.17, 12.7, 34.02], [4.54, 0.85, 33.67], [1.73, 14.13, 33.46], [2.39, 3.41, 33.34], [0.65, 12.25, 33.25], [1.31, 2.11, 32.91], [-0.05, 14.54, 32.56], [0.23, 0.81, 32.47], [-1.12, 12.66, 32.35], [3.6, 3.38, 32.14], [2.95, 14.1, 31.8], [5.29, 1.28, 30.85], [-0.85, 11.87, 30.54], [3.78, 2.63, 30.27], [2.61, 14.5, 30.15], [2.79, 0.65, 30.11], [1.72, 13.03, 29.84], [1.84, 2.93, 29.38], [0.47, 11.87, 29.49], [0.96, 1.12, 29.13], [3.91, 14.53, 28.97], [4.47, 2.33, 28.43], [-0.04, 12.28, 27.95], [1.98, 0.84, 27.42], [3.94, 13.41, 27.25], [4.49, 2.46, 26.73], [3.16, 11.43, 27.17], [4.15, 1.03, 25.74], [2.0, 13.77, 27.01], [1.11, 14.98, 26.14], [1.37, 11.92, 26.53], [0.55, 2.64, 26.42], [-0.46, 14.1, 25.71]], "largest_force_eV_per_A": 0.071}, "notes_on_the_results": {"warnings": ["The joined cell has rearranged, moving an atom of O in Zn₂V₂O₇ by 1.8 Å, and another search could end elsewhere.", "Alone, the slab of Zn₂V₂O₇ has rearranged, moving an atom of O by 1.4 Å, much as in the joined cell. Its bare levels are that slab's, and the work is measured against it."]}, "run_times": ["structure search with the learned potential PET-MAD and D3 (276 atoms): 1,148 s on 16 vCPUs (AMD EPYC).", "r²SCAN+rVV10 potentials and edges of a bulk crystal in our DFT code, 2 runs (11 to 12 atoms): 6 to 7 s each on 16 vCPUs (AMD EPYC).", "HSE06 band edges of a bulk crystal in our DFT code, 2 runs (11 to 12 atoms): 8 to 29 s each on 16 vCPUs (AMD EPYC, Intel Xeon).", "r²SCAN+rVV10 relaxation of a slab in our DFT code, 5 runs (132 to 276 atoms): 200 to 2,333 s each on 16 vCPUs (Intel Xeon).", "r²SCAN+rVV10 single point of a slab in our DFT code, 5 runs (132 to 276 atoms): 109 to 443 s each on 16 vCPUs (Intel Xeon)."]}